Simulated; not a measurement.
{"property": "nucleation of a metal on a surface: a small cluster, flat against heaped", "metal": "Pd", "atoms": 3, "substrate": "bare WC(0001), ending in W", "series": ["Pd clusters on bare WC(0001), ending in W, by the number of atoms", "Clusters of 3 atoms on bare WC(0001), ending in W, by the metal", "Clusters of 3 Pd atoms, by the substrate"], "slab": "The slab was cut from the bulk crystal, with 7 atomic layers, and W outermost on both sides. The lowest 3 are held at the bulk's places. Its cell has 84 atoms.", "method": "Plane-wave PAW DFT, with a dipole correction, a 3×3 k-mesh and 0.15 eV of Gaussian smearing, from which the energies are extrapolated to none. r²SCAN+rVV10 (cutoff 450 eV) chose the structures. RPBE (420 eV) and PBEsol (420 eV) relaxed those again wherever they give a value, with no wider search. All are on r²SCAN+rVV10's lattice. In the DFT code each final energy had a search for lower electronic states with collinear spins, which doesn't try every magnetic order. There is no spin–orbit, zero-point or thermal term, and no vibrations were calculated. The free atom is in each method's lowest state, which needn't be the real atom's.", "search": "The learned potentials PET-MAD-S v1.6.0 and PET-OMat-S v1.0.0 (with D3) and a third one relaxed 370 random, grown and altered starts, and any that split or came within 4.3 Å of its periodic image was dropped. r²SCAN+rVV10 at 450 eV on a 2×2 k-mesh shifted off Γ began to relax 9 of their low structures, and went on with 3, of which 2 had the full settings. A potential also chose some of the relaxations' steps, but every structure here ends on DFT's own forces (at most 0.06 eV/Å, or 0.08 in the other relaxed methods).", "definitions": "A cluster is heaped if an atom sits on top of others, or stands over 1.2 Å above one and clearly further from the slab, so an upright one counts. Any other is called flat, and can be tilted, puckered or even three-dimensional. Either may be a saddle. One under which a bond of the slab has parted counts apart, as reacted. Reactions, alloying and defects weren't searched for. But for their difference, the energies are of the lower of flat and heaped, and a positive binding is a gain.", "known_errors": "This method missed our own marks against measurements. In r²SCAN+rVV10, dimers' binding on metals had a median error of 47% (0.09 eV; always guessing the measured median gives 34%), too strong in 6 of 14, with the right sign in 10 of 11 changes over 0.1 eV. Lone atoms' binding, nearly all on metals, had a median error of 26% (0.53 eV; always guessing the measured median gives 15%), too strong in 21 of 26, with the right sign in 48 of 62 changes over 0.1 eV. Whether the flat cluster of six is the lower gave the observed wetting in 50 of 59 pairs, and wrongly said 'wets' in 9 and 'does not wet' in 0, while guessing that metals alone are wetted gets 50. No nitride, silica or passivated face was among these. A search of twice the effort from another seed, on 25 random pairs of this sort, ended over 0.1 eV lower for 8 of 129 structures and as much higher for 1 (by at most 1.2 eV, or 11% of that one's binding against free atoms). It found 6 forms that the first hadn't, and missed 3. With a denser mesh (and a metal one layer thicker) or a wider sheet, the binding per atom of 12 clusters of four against free atoms moved by at most 0.09 eV (2%). Heaped less flat moved by at most 0.11 eV (10% of its mean size), but for one case whose new search missed the lowest heap, by 2.0 eV.", "doubts": ["Bulk Pd is magnetic in r²SCAN+rVV10 and RPBE, which the real metal isn't."], "energies_eV": {"binding per atom, against lone adatoms": {"r²SCAN+rVV10": 0.09, "RPBE": 0.01, "PBEsol": 0.1}, "binding of the last atom, against a lone adatom": {"r²SCAN+rVV10": 0.2, "RPBE": 0.04, "PBEsol": 0.22}, "energy per atom over the bulk metal": {"r²SCAN+rVV10": -0.52, "RPBE": -0.71, "PBEsol": -0.56}, "binding per atom, against free atoms": {"r²SCAN+rVV10": 4.96, "RPBE": 3.8, "PBEsol": 5.01}}, "agreement_on_the_sign": {"binding per atom, against lone adatoms": "too close to tell, as a value is within 0.04 eV of zero"}, "forms_not_found": {"heaped": "The potentials' search gave no heaped structure, so DFT tried none."}, "structures_in_r²SCAN+rVV10": {"surface_cell_ang": [[10.07, 0.0], [-5.04, 8.72]], "flat": {"shape": "planar", "raised_atoms": 0, "distances_between_neighbours_ang": [2.9, 2.9, 2.9], "each_atom's_nearest_in_the_slab_ang": ["W 2.60, W 2.60, W 2.64", "W 2.60, W 2.60, W 2.64", "W 2.60, W 2.60, W 2.64"], "heights_over_the_clean_slab's_highest_atom_but_H_ang": [2.0, 2.0, 2.0], "largest_move_of_a_slab_atom_but_H_ang": 0.08, "bader_charge_e": -1.5, "atoms'_Hirshfeld_moments_muB": [0.0, 0.0, 0.0], "moment_of_the_cell_muB": 0.0, "work_function_eV": 4.2, "binding_within_the_cluster_lifted_off_and_frozen_eV": 3.16, "binding_of_that_frozen_cluster_to_the_slab_eV": 11.71, "distance_to_its_periodic_image_ang": 7.7, "atoms_from_its_middle_ang": ["Pd 0.84 1.45 0.00", "Pd 0.84 -1.45 0.00", "Pd -1.67 0.00 0.00"], "nearest_slab_atoms_ang": ["W -0.88 -1.52 -1.96", "W 1.75 0.00 -1.96", "W -0.88 1.52 -1.96", "W 1.70 -2.95 -1.99", "W -3.40 0.00 -1.99", "W 1.70 2.95 -1.99", "C 0.84 -1.46 -3.33", "C -1.69 0.00 -3.33", "C 0.84 1.46 -3.33"]}}, "lone_adatom": {"binding_against_the_free_atom_eV": {"r²SCAN+rVV10": 4.87, "RPBE": 3.79, "PBEsol": 4.9}, "in_r²SCAN+rVV10": {"each_atom's_nearest_in_the_slab_ang": ["W 2.59, W 2.60, W 2.60"], "heights_over_the_clean_slab's_highest_atom_but_H_ang": [1.96], "largest_move_of_a_slab_atom_but_H_ang": 0.05, "bader_charge_e": -0.53, "atoms'_Hirshfeld_moments_muB": [0.0], "moment_of_the_cell_muB": 0.0, "work_function_eV": 4.64}}, "free_atom's_unpaired_electrons": {"r²SCAN+rVV10": 0.0, "RPBE": 0.0, "PBEsol": 0.0}, "bulk_metal_cohesive_energy_eV": {"r²SCAN+rVV10": 4.44, "RPBE": 3.09, "PBEsol": 4.44}, "clean_slab_in_r²SCAN+rVV10": {"work_function_eV": 5.18}, "other_runs": "Those of the lone adatom, the clean slab and the other references are in this pair's record of two atoms, and each smaller cluster's in its own.", "run_times": ["relaxations with a learned potential, and not DFT, 3 runs (87 atoms): 1 to 11 s each on one shared H100.", "search for a cluster's structures on the learned potential PET-MAD-S v1.6.0 (87 atoms): 234 s on 8 vCPUs (Intel Xeon).", "search for a cluster's structures on the learned potential PET-OMat-S v1.0.0 (87 atoms): 183 s on 8 vCPUs (Intel Xeon).", "r²SCAN+rVV10 points of a first look at a cluster, in the DFT code, 4 runs (87 atoms): 52 to 107 s each on 8 vCPUs (AMD EPYC, AMD EPYC 9755, Intel Xeon).", "r²SCAN+rVV10 points of a first look at a cluster (first steps chosen on PET-MAD-S v1.6.0, corrected to them), in the DFT code, 2 runs (87 atoms): 94 to 214 s each on 8 vCPUs (AMD EPYC 9755, Intel Xeon).", "r²SCAN+rVV10 points of a first look at a cluster (first steps chosen on PET-OMat-S v1.0.0, corrected to them), in the DFT code, 3 runs (87 atoms): 71 to 196 s each on 8 vCPUs (AMD EPYC, Intel Xeon).", "r²SCAN+rVV10 points that relax a cluster, with the search for lower states, in the DFT code (87 atoms): 487 s on 16 vCPUs (Intel Xeon).", "r²SCAN+rVV10 points that relax a cluster, with the search for lower states (first steps chosen on PET-MAD-S v1.6.0, corrected to them), in the DFT code (87 atoms): 486 s on 16 vCPUs (AMD EPYC).", "RPBE points that relax a cluster, with the search for lower states, in the DFT code (87 atoms): 241 s on 16 vCPUs (AMD EPYC).", "PBEsol points that relax a cluster, with the search for lower states, in the DFT code (87 atoms): 282 s on 16 vCPUs (Intel Xeon).", "r²SCAN+rVV10 single points of a cluster lifted off its slab, with the search for lower states, in the DFT code (3 atoms): 416 s on 8 vCPUs (Intel Xeon)."]}